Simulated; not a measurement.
{"formula": "LaRh3As", "space_group": "I4mm", "property": "Bader charges", "method": {"name": "r²SCAN, with Bader's analysis of the density", "program": "our DFT code", "known_error": "In our tests on over 100 crystals, our DFT code's and VASP's mean charges of an element differed by 0.01 e in the median, and by about 0.3 e at most, in perchlorates, where our DFT code's match a calculation with all the electrons."}, "notes": ["Sites are numbered by element in the order of the structure's list, and are given only where an element's atoms differ by 0.05 e or more.", "A Bader charge is not an oxidation state: in a salt it's usually smaller, and in an alloy it also counts how the atoms share the space.", "Our own script averages the atoms' charges, and gives any maximum of the density on a bond between two like atoms of a non-metal or metalloid to those atoms.", "Electrons between the atoms, as in an electride, count as an atom's unless the density has a maximum there."], "structure": {"cell": {"a": 4.112, "c": 10.771}, "sites": [["La", "2a", 0, 0, 0], ["Rh", "2a", 0, 0, 0.421], ["Rh", "4b", 0, 0.5, 0.2551], ["As", "2a", 0, 0, 0.6394]], "relaxed_in": "r²SCAN", "starting_structure": "a guess, made by putting other elements into another crystal's structure, and relaxing or resizing it with learned potentials"}, "values": {"mean_charges_e": {"La": 1.59, "Rh": -0.49, "As": -0.1}, "charges_of_unlike_sites_e": {"Rh1": -0.68, "Rh2": -0.4}, "mean_basin_volumes_Å3": {"La": 20.0, "Rh": 18.4, "As": 15.9}}, "ground_state": {"method": "r²SCAN", "program": "our DFT code", "energy_above_hull_meV_per_atom": 15, "magnetic_order": "none"}, "run_times": {"this_property": ["Our DFT code, r²SCAN single point with Bader charges (5 atoms, 972 k-points): 21 s on 4 vCPUs (AMD EPYC)."]}}